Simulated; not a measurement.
{"formula": "CsLiGd2S4", "space_group": "Cmcm", "property": "effective masses", "method": {"name": "r²SCAN+rVV10 without spin–orbit coupling or phonons, as the bare bands' conductivity masses, averaged over each edge's carriers at 300 K", "program": "The DFT code and BoltzTraP2 26.3.1", "known_error": "We have no test on magnets, whose masses depend strongly on the functional."}, "notes": ["A carrier's mass is the harmonic mean over directions.", "The distance to the next band is the least at one k-point, among the states within 0.1 eV of the edge.", "Spin–orbit coupling on its heavy atoms can change the masses markedly.", "The moments are held in their order, which a real crystal may have lost at 300 K. Another order, even of nearly the same energy, can halve or double a heavy mass.", "Coordinates of k are in the reciprocal axes of the conventional cell.", "The remaining notes are on the crystal's structure and ground state.", "The gap in r²SCAN+rVV10 is typically 20 to 30% too narrow, by our tests.", "r²SCAN+rVV10 can choose the wrong magnetic order, or give one to a crystal that really has none."], "structure": {"cell": {"a": 4.089, "b": 13.88, "c": 14.122}, "sites": [["Cs", "4c", 0, 0.1046, 0.25], ["Li", "4c", 0, 0.8254, 0.25], ["Gd", "8f", 0, 0.3658, 0.0595], ["S", "4a", 0, 0, 0], ["S", "4c", 0, 0.4104, 0.25], ["S", "8f", 0, 0.258, 0.6035]], "relaxed_in": "r²SCAN+rVV10", "starting_structure": "a guess, made by putting other elements into another crystal's structure, and relaxing or resizing it with learned potentials"}, "values": {"electron_mass_mₑ": 0.69, "electron_masses_by_direction_mₑ": {"along a": 0.36, "along b": 0.99, "along c": 1.9}, "electron_density_of_states_mass_mₑ": 0.83, "effective_density_of_conduction_states_at_300_K_per_cm3": 1.9e+19, "conduction_bottom_at": "zone-boundary point k = (0, 1, 0)", "distance_to_the_next_conduction_band_of_its_spin_eV": 0.0, "hole_mass_mₑ": 1.7, "hole_masses_by_direction_mₑ": {"along c": 0.93, "along a": 2.0, "along b": 4.0}, "hole_density_of_states_mass_mₑ": 3.1, "effective_density_of_valence_states_at_300_K_per_cm3": 1.4e+20, "valence_top_at": "near k = (0, 1, 0.39)", "distance_to_the_next_valence_band_of_its_spin_eV": 0.0}, "ground_state": {"method": "r²SCAN+rVV10", "program": "dft", "energy_above_hull_meV_per_atom": 0, "magnetic_order": "antiferromagnetic"}, "run_times": {"this_property": ["r²SCAN+rVV10 single point with band energies, 7 runs (16 atoms, 96 k-points, spin-polarised): from 26 s (bands at 1 k-point) to 88 s (bands at 320 k-points) on 16 vCPUs, summing to 6.4 min.", "BoltzTraP2, band interpolation and Boltzmann transport (16 atoms, 16 bands, 646 irreducible k-points): 24 s on 4 vCPUs (Intel Xeon).", "Together these used 1.7 vCPU-hours."]}}